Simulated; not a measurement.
{"material": "R3m MoS₂(0001) on P6₃/mmc K₃Bi(0001)", "family": "junctions of semiconductors and insulators", "design": {"substrate": "K3Bi", "film": "MoS2 R3m", "fit": 1}, "method": "One abrupt interface between two stoichiometric slabs in vacuum, at 0 K, with the film strained to the substrate. Indices are on the axes of each space group's standard setting. Each crystal was relaxed beforehand in r²SCAN+rVV10 in VASP. The learned potential PET-MAD ranked its faces and endings, and with D3 chose the arrangement, and but for magnetic metals and some other magnets set the film's thinning and inner displacements and each slab's far face, which DFT holds as they are. r²SCAN+rVV10 in our DFT code (PAW, 480 eV, dipole correction) relaxed up to 6 Å on each side of the interface, and the same atoms of each slab alone, for up to three pairs of endings. The values are those of the pair with the highest work of separation less the cost of its two cuts, which is the potential's less what the bare slabs gain in DFT. Band edges are those of the unstrained bulk crystals in HSE06, plus any spin–orbit shift, lined up by the atoms' potentials in each slab's middle, and followed to the interface along any field there. The spin–orbit shifts of K₃Bi are HSE06's own, on that build. They're how far the whole zone's edges move, against the mean potential, when the coupling is turned on. The spin–orbit shifts of MoS₂ are from r²SCAN in VASP.", "check_against_measurements": {"summary": "The valence offsets were compared with published measurements on 103 pairs, whatever face was measured, and the conduction offsets on 40, many of them derived from measured gaps. They were 0.91 and 0.93 eV off (root mean square). Half of the valence offsets were within 0.38 eV, but 19 missed by over 1 eV, and the worst by 3.9 eV. Sorted afterwards, those with a face that is said to be made neutral by a partly filled plane, or with a warning of a field, did no better than predicting no change, and those with a gap of over 6 eV were about 1.2 eV off. The work and the dipole are unchecked. About a fifth of the library was added after this comparison: most of its magnets, ordered alloys and semimetals, every crystal of over 24 atoms, and those with Pr, Nd or a noble gas.", "properties": {"valence offset": {"bar": "missed, with a mean error in a change of 0.92 eV, against a bar of 0.35 and 1.76 for predicting no change", "least_change_taken_as_resolved": "0.95 eV"}, "conduction offset": {"bar": "missed, with a mean error in a change of 0.70 eV, against a bar of 0.35 and 1.42 for predicting no change", "least_change_taken_as_resolved": "0.95 eV"}}}, "known_limit": "Our DFT code often warns that a k-mesh, which is shifted off Γ, lacks the crystal's symmetry. For 107 bulk crystals with that warning, the HSE06 gaps were within 0.1 eV of VASP's. Its effect on the slabs is untested.", "warnings": ["Nothing tests how far the two crystals would react in time, or whether this interface could be grown. Other faces, endings or oxygen contents can give very different values."], "caution": "Some of these results are doubtful; see the notes after them.", "substrate": {"formula": "K3Bi", "space_group": "P6_3/mmc", "lattice_lengths_A": [6.129, 6.129, 10.856], "face": "(0001)", "cells_in_the_ending": 1, "outer_planes_before_relaxing": "K, KBi at 1.8 Å", "on_the_relaxed_bare_face": "each element's outermost atom lies at a depth of 0.0 Å for K and 1.8 Å for Bi", "hse06_gap_eV": 0.06, "r2scan_rvv10_gap_without_spin_orbit_coupling_eV": 0.44, "spin_orbit_coupling_included": true, "bare_ionisation_energy_eV": 2.26, "bare_electron_affinity_eV": 2.2}, "film": {"formula": "MoS2", "space_group": "R3m", "lattice_lengths_A": [3.178, 3.178, 18.608], "face": "(0001)", "cells_in_the_ending": 1, "outer_planes_before_relaxing": "S, Mo at 1.6 Å", "on_the_relaxed_bare_face": "each element's outermost atom lies at a depth of 0.0 Å for S and 1.6 Å for Mo", "note": "The lattice lengths are the unstrained crystal's, and the bare levels the strained film's.", "hse06_gap_eV": 1.41, "r2scan_rvv10_gap_without_spin_orbit_coupling_eV": 1.02, "spin_orbit_coupling_included": true, "bare_ionisation_energy_eV": 5.55, "bare_electron_affinity_eV": 4.14}, "fit": "4 cells of MoS₂(0001) on 1 of K₃Bi(0001), with [11-20] along [11-20], in 32.5 Å² and 68 atoms; the film is strained by −3.6% and −3.6% in the plane and +2.1% along its normal", "values": {"valence_offset_eV": -1.02, "conduction_offset_eV": 0.33, "work_of_separation_J_per_m2": 0.45, "shortest_distance_across_A": 3.13, "interface_dipole_eV": 2.28, "alignment": "straddling (type I), with the lower conduction edge in K₃Bi and the higher valence edge in K₃Bi"}, "standard_errors": {}, "definitions": {"valence_offset_eV": "The film's valence edge less the substrate's.", "conduction_offset_eV": "The film's conduction edge less the substrate's.", "work_of_separation_J_per_m2": "The energy to part the interface into two relaxed slabs, with the film still strained.", "shortest_distance_across_A": "The shortest distance between an atom of the substrate and one of the film.", "interface_dipole_eV": "How far joining raises the film's levels against the substrate's, from where a common vacuum level puts them."}, "search": ["the learned potential PET-MAD, with D3's dispersion, relaxed 32 placings, and has a work of separation of 0.61 J/m² for this one", "K₃Bi ends, before relaxing and in one cell of its face, in K, KBi at 1.8 Å", "MoS₂ ends, before relaxing and in one cell of its face, in S, Mo at 1.6 Å"], "other_endings": [], "bonding": "shortest distance across 3.13 Å (S–K, the film's atom first); contacts within 1.17 times their covalent radii and 0.7 Å of both atoms' shortest: S–K 9.2 per nm² at 3.13–3.17 Å", "structure": {"cell_A": [[6.129, 0.0, 0.0], [-3.064, 5.308, 0.0], [0.0, 0.0, 64.0]], "symbols": "K K Bi K K K Bi K K K Bi K K K Bi K K K Bi K S Mo S S Mo S S Mo S S Mo S S Mo S S Mo S S Mo S S Mo S S Mo S S Mo S S Mo S S Mo S S Mo S S Mo S S Mo S S Mo S", "substrate_atoms": 20, "positions_from_the_learned_potential_A": [[0.01, 3.54, 7.11], [0.01, 0.0, 8.95], [3.07, 1.77, 8.87], [-0.0, 3.54, 10.75], [3.06, 1.77, 12.56], [0.0, 0.0, 14.37], [-0.0, 3.54, 14.37], [3.06, 1.77, 16.19], [-0.0, 3.54, 17.99], [0.0, 0.0, 19.8], [3.06, 1.77, 19.8], [-0.0, 3.54, 21.62], [3.06, 1.77, 23.41], [0.0, 0.0, 25.23], [-0.0, 3.54, 25.23], [3.06, 1.77, 27.04], [0.0, 3.53, 28.92], [3.09, 5.23, 31.64], [3.07, 1.73, 30.57], [0.05, 3.43, 32.37], [1.62, 4.24, 56.89], [3.15, 3.35, 55.3], [1.62, 4.24, 53.71], [4.69, 0.69, 50.68], [3.16, 5.12, 49.09], [4.69, 0.69, 47.5], [3.16, 5.12, 44.35], [1.63, 4.23, 42.76], [3.16, 5.12, 41.17], [1.63, 4.22, 38.13], [3.16, 3.33, 36.54], [1.64, 4.23, 34.96], [-1.44, 4.24, 56.89], [0.09, 3.35, 55.3], [-1.44, 4.24, 53.71], [1.63, 0.69, 50.68], [0.1, 5.12, 49.09], [1.63, 0.69, 47.5], [0.1, 5.12, 44.35], [-1.44, 4.23, 42.76], [0.1, 5.12, 41.17], [-1.44, 4.22, 38.13], [0.1, 3.33, 36.54], [-1.45, 4.22, 34.96], [3.16, 1.59, 56.89], [4.69, 0.7, 55.3], [3.16, 1.59, 53.71], [3.16, 3.35, 50.68], [4.69, 2.46, 49.09], [3.16, 3.35, 47.5], [4.69, 2.46, 44.35], [3.16, 1.58, 42.76], [4.69, 2.46, 41.17], [3.16, 1.56, 38.14], [4.69, 0.68, 36.54], [3.16, 1.56, 34.95], [0.09, 1.59, 56.89], [1.62, 0.7, 55.3], [0.09, 1.59, 53.71], [0.1, 3.35, 50.68], [1.63, 2.46, 49.09], [0.1, 3.35, 47.5], [1.63, 2.46, 44.35], [0.1, 1.58, 42.76], [1.63, 2.46, 41.17], [0.1, 1.57, 38.13], [1.63, 0.68, 36.54], [0.1, 1.55, 34.95]], "relaxed_positions_A": [[0.01, 3.54, 7.11], [0.01, 0.0, 8.95], [3.07, 1.77, 8.87], [-0.0, 3.54, 10.75], [3.06, 1.77, 12.56], [0.0, 0.0, 14.37], [0.0, 3.54, 14.37], [3.06, 1.77, 16.19], [0.0, 3.54, 17.99], [0.0, 0.0, 19.8], [3.06, 1.77, 19.8], [0.0, 3.54, 21.62], [3.06, 1.77, 23.41], [0.0, 0.0, 25.23], [0.0, 3.54, 25.23], [3.06, 1.77, 27.04], [0.02, 3.5, 28.85], [3.12, 5.19, 31.58], [3.12, 1.66, 30.71], [0.07, 3.4, 32.3], [1.61, 4.25, 56.96], [3.14, 3.37, 55.36], [1.61, 4.25, 53.77], [4.68, 0.71, 50.74], [3.15, 5.13, 49.15], [4.68, 0.7, 47.56], [3.15, 5.13, 44.41], [1.62, 4.24, 42.82], [3.15, 5.13, 41.23], [1.61, 4.24, 38.08], [3.15, 3.34, 36.49], [1.63, 4.25, 34.89], [-1.45, 4.25, 56.96], [0.08, 3.37, 55.36], [-1.45, 4.25, 53.77], [1.62, 0.71, 50.74], [0.08, 5.13, 49.15], [1.62, 0.7, 47.56], [0.09, 5.13, 44.41], [-1.45, 4.24, 42.82], [0.08, 5.13, 41.23], [-1.45, 4.24, 38.08], [0.08, 3.36, 36.48], [-1.46, 4.25, 34.89], [3.14, 1.6, 56.96], [4.68, 0.71, 55.36], [3.14, 1.6, 53.77], [3.15, 3.36, 50.74], [4.68, 2.47, 49.15], [3.15, 3.36, 47.56], [4.68, 2.47, 44.41], [3.15, 1.59, 42.82], [4.68, 2.47, 41.23], [3.15, 1.59, 38.11], [4.66, 0.72, 36.49], [3.15, 1.59, 34.87], [0.08, 1.6, 56.96], [1.61, 0.71, 55.36], [0.08, 1.6, 53.77], [0.09, 3.36, 50.74], [1.62, 2.47, 49.15], [0.08, 3.36, 47.56], [1.62, 2.47, 44.41], [0.08, 1.59, 42.82], [1.62, 2.47, 41.23], [0.08, 1.59, 38.08], [1.63, 0.72, 36.49], [0.08, 1.58, 34.89]], "largest_force_eV_per_A": 0.047}, "notes_on_the_results": {"warnings": ["Spin–orbit coupling may close or invert K₃Bi's gap, so its edges may be out by a few tenths of an eV.", "The joined cell has next to no gap in r²SCAN, so the offsets depend on how the states there are filled.", "The comparison with measurements had no search of the whole zone, and took every spin–orbit shift from r²SCAN, so it doesn't test how the edges of K₃Bi are found here."]}, "run_times": ["structure search with the learned potential PET-MAD and D3 (68 atoms): 129 s on 16 vCPUs (AMD EPYC).", "r²SCAN+rVV10 potentials and edges of a bulk crystal in our DFT code, 2 runs (3 to 8 atoms): 8 to 9 s each on 16 vCPUs (AMD EPYC).", "HSE06 band edges of a bulk crystal in our DFT code, 2 runs (3 to 8 atoms): 17 s each on 16 vCPUs (AMD EPYC).", "r²SCAN+rVV10 relaxation of a slab in our DFT code, 3 runs (20 to 68 atoms): 30 to 239 s each on 16 vCPUs (AMD EPYC).", "r²SCAN+rVV10 single point of a slab in our DFT code, 3 runs (20 to 68 atoms): 20 to 53 s each on 16 vCPUs (AMD EPYC, Intel Xeon).", "HSE06 band edges of K₃Bi, at listed points and over the zone, in our DFT code (8 atoms): 13 s on 16 vCPUs (Intel Xeon).", "HSE06 band edges of K₃Bi over the zone, without and with spin–orbit coupling, each started from r²SCAN, in our DFT code (8 atoms): 55 s on 16 vCPUs (Intel Xeon).", "HSE06 band edges of MoS₂, at listed points and over the zone, in our DFT code (3 atoms): 16 s on 16 vCPUs (AMD EPYC)."]}